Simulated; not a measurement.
{"formula": "SrTa3Se6", "space_group": "P6_3/mcm", "property": "orbital make-up of the electronic states", "method": {"name": "r²SCAN+rVV10, with Löwdin's projections of the states", "program": "our DFT code", "known_error": "In our tests on 61 crystals, our DFT code and VASP agreed within 0.05 eV on a centre and 1 point on a share nine times in ten, but another choice of orbitals often changes a share by 10 to 60% of itself, and typically moves a centre by 0.1 eV, or by 0.3 for an early metal's d and 0.7 for a metal's p."}, "notes": ["Our DFT code projects the states on free atoms' orbitals, made orthogonal by Löwdin's method, and our own script averages over energy, so counts and shares are approximate.", "A shell's centre is the mean energy of the middle 80% of its filled states, over all its element's atoms, and its marks are the means around their 10% and 90% points. Its count includes its share of the bonds, so a formally empty shell has one too.", "Energies are from the Fermi level, and states are counted down to −17 eV. A shell may have gaps between its marks, so its centre is a mean and needn't be a level. Weight in a distant band can pull a mark far out, and the centre too.", "Densities of states are of both spins, and are converged to about 5%, except beside narrow peaks and in dips. Those at the Fermi level are averaged over about 0.1 eV, so beside a steep edge they take in its tail.", "The rest of the states lies in shells that aren't named, such as most elements' outer s, or in no orbital, as between the atoms. Most metals' empty p shells aren't projected on, so their neighbours' counts and shares take in part of that weight.", "The empty d shell of Sr is projected on for the shares, and not for the counts.", "The d shell of Sr is wide enough to take in part of the neighbours' states, so its weight at the Fermi level can be too high.", "These states are calculated without spin–orbit coupling, which would split Se 4p and Ta 5d."], "values": {"filled_shells": {"Ta 5d": {"electrons_per_atom": 4.0, "centre_eV": -2.76, "lower_mark_eV": null, "upper_mark_eV": -0.3}, "Se 4p": {"electrons_per_atom": 4.5, "centre_eV": -3.58, "lower_mark_eV": -5.6, "upper_mark_eV": -1.9}}, "states_at_the_fermi_level_per_eV_per_atom": 0.37, "mean_states_per_eV_per_atom_in_ranges_from_the_fermi_level": {"−1.5 to 0 eV": 0.34, "−0.3 to 0 eV": 0.57, "0 to 0.3 eV": 0.26, "0 to 1.5 eV": 0.067}, "shares_at_the_fermi_level_percent": {"Ta 5d": 76, "Se 4p": 14, "Sr 4d": 3, "the rest": 6}, "states_at_the_fermi_level_per_eV_per_atom_of_its_element": {"Sr 4d": 0.12, "Ta 5d": 0.95, "Se 4p": 0.089}}, "structure": {"cell": {"a": 6.016, "c": 15.625}, "sites": [["Sr", "2b", 0, 0, 0], ["Ta", "2a", 0, 0, 0.25], ["Ta", "4c", "1/3", "2/3", 0.25], ["Se", "12k", 0.3383, 0, 0.1443]], "relaxed_in": "r²SCAN+rVV10", "starting_structure": "a guess, made by putting other elements into another crystal's structure, and relaxing or resizing it with learned potentials"}, "ground_state": {"method": "r²SCAN+rVV10", "program": "our DFT code", "energy_above_hull_meV_per_atom": 0, "magnetic_order": "none"}, "notes_on_the_results": {"notes": ["Part of Ta 5d lies far down, among the s bands, which pull its lower mark down to −8.5 eV, so that isn't given as a value.", "Within 1.5 eV of the Fermi level the density of states, per eV and atom and averaged over about 0.1 eV, is highest (0.86) at −0.40 eV. It stays above half of that from −0.72 to −0.03 eV. Unaveraged, it is under 0.002, as in a gap or a very light band, from about +0.58 to +1.48 eV."]}, "run_times": {"this_property": ["Our DFT code, r²SCAN+rVV10 single point with density of states, 2 runs (20 atoms, 147 k-points, 845-point k-mesh for the density of states): 54 to 77 s each on 16 vCPUs (Intel Xeon).", "Of these, the runs added for the analysis of the shells (methods run: r²SCAN+rVV10) used 21 vCPU-minutes.", "Of these, the runs added for the analysis of the Fermi level (methods run: r²SCAN+rVV10) used 14 vCPU-minutes.", "A calculation may also rest on runs that weren't added for it."]}}